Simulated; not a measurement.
{"series": "Pairs of Al on a site of Sc with a defect on a site of O in bixbyite Sc2O3, at the charge +1", "what_changes": "the partner", "about": "These values are gathered from the members' own records, and the series may have further members that aren't given here. A pair of members is compared in the methods that have both. The methods disagree on it if two put it in opposite orders, each by more than any stated margin, and it's otherwise too close to tell if one is within that margin. Signs are counted likewise. A percentage is null where the mean size is within the margin. Agreement between methods doesn't show that they're right.", "quantities": [{"quantity": "the relaxation volume with the Fermi level tied to the conduction band's edge, in Å³", "methods_and_checks": ["Plane-wave PAW DFT, from supercells' stresses, with each method on its own lattice. Against measurements, and as a share of their mean size, HSE06 missed the volumes of 12 dopants in Si, Ge, GaAs and diamond by 20% on average, the pressure shifts of 16 levels in Si, Ge, GaAs and InP by 19%, and the traceless dipoles of 6 defects in Si and diamond by 26%, with every clear sign right. Most of those levels' shifts are largely the band's own. No other host was checked, and so no oxide or nitride."], "members": [{"member": "F on a site of O", "HSE06": -5.2, "DD-r²SCAN": -5.6, "r²SCAN": -5.4}, {"member": "a vacancy of O", "HSE06": -5.8, "DD-r²SCAN": -6.0, "r²SCAN": -5.7}], "agreement": {"margin": 0.7, "all methods": {"on_each_member's_sign": {"agree": 2, "disagree": 0}, "on_each_pair's_order": {"agree": 0, "disagree": 0, "too_close_to_tell": 1}}, "DD-r²SCAN against HSE06": {"on_each_member's_sign": {"agree": 2, "disagree": 0}, "on_each_pair's_order": {"agree": 0, "disagree": 0, "too_close_to_tell": 1}, "mean_difference": -0.3, "mean_absolute_difference_as_percent_of_the_mean_size": 5.5, "mean_absolute_difference_in_changes_between_members_as_percent_of_their_mean_size": null}, "r²SCAN against HSE06": {"on_each_member's_sign": {"agree": 2, "disagree": 0}, "on_each_pair's_order": {"agree": 0, "disagree": 0, "too_close_to_tell": 1}, "mean_difference": -0.05, "mean_absolute_difference_as_percent_of_the_mean_size": 2.7, "mean_absolute_difference_in_changes_between_members_as_percent_of_their_mean_size": null}}}]}